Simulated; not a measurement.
{"subject": "Diffusion of Cu along the coincidence interface of Rh(111) with Ti-terminated TiN(111)", "series": ["Solutes and the host's own atoms diffusing along the coincidence interface of Rh(111) with Ti-terminated TiN(111), in which the moving element changes", "Diffusion of Cu along interfaces of Rh (fcc), in which the liner or cap changes"], "method": "Plane-wave PAW r²SCAN, at a cutoff of 510 eV, with no spin–orbit coupling, zero-point energy, tunnelling or entropy. The periodic cell has 187 sites and one defect, 10.7 Å from its images. Its size is fixed, as are the atoms at its second interface, 13.2 Å away through the Rh and 9.4 Å on the other side. The perfect crystal's cell has 108 sites, and meshes that are about as dense. A learned potential proposed the defect's forms and the hops between them, some of several atoms at once, from 4.5 Å into the Rh, where heights are negative, to 1.0 Å beyond the interface. The guest wasn't tried on the sites of the TiN or inside that, where it may lie lower. An optimiser of ours then relaxed on r²SCAN's forces the forms that might be lowest, and the forms and saddles of the lowest routes, aiming at 0.03 eV/Å, on 4 k-points and with a Gaussian smearing of 0.25 eV. Those runs had no spin. It passed by those of the host's hops that the potential, corrected by the case's DFT results, put about 0.3 eV or more under their route's top. Hops in which atoms pass from site to site in a ring round the cell were left out. Each relaxed hop was traced from end to end, in steps that move no atom by more than about 1 Å, so a short one may have no points but its ends and its top. No frequencies were calculated. Each energy is a single point on 25 k-points, with a search for lower electronic states, extrapolated from a smearing of 0.15 eV. There the program solves a few k-points and interpolates to the rest, and the search's trials take a coarser mesh. The other methods are such single points on r²SCAN's deciding structures, on 25 k-points, scaled to their own volume of Rh: PBEsol (480 eV, lengths × 0.9943) and RPBE (480 eV, lengths × 1.0142). Lengths, charges and moments are r²SCAN's. A route is a chain of hops that carries Cu on without end, at least partly along the named direction, and its migration barrier is its highest point over that defect's lowest form. A guest and its vacancy or extra atom travel together, within about half the cell's width, so routes on which they part are left out. Each activation energy counts from the lowest state in its own cell, so where the interface binds the mover it can have a higher one than the crystal and still carry more. An activation energy adds the cost of forming that defect from the lowest state of Cu in the same cell, with the host's atoms taken from or given to the perfect crystal.", "known_errors": "In random cases without a gap, a second search, twice as hard and on another potential, changed the easiest direction's value by 0.03 eV on average (2% of the mean value), and by over 0.1 eV in 4 of 32, and the other direction's by 0.02 eV on average (1% of the mean value), and by over 0.1 eV in 3 of 32. In tests, mostly of metals' grain boundaries, a new search in a cell of about twice the area changed the easiest direction's value by 0.15 eV on average (8% of the mean value), and by over 0.1 eV in 7 of 12, and the other direction's by 0.13 eV on average (6% of the mean value), and by over 0.1 eV in 3 of 11. One ordered boundary or interface at 0 K isn't a real one, which is more disordered and has many routes.", "lab_check": "This sort missed its lab check, of activation energies along wires' interfaces. Differences between liners or caps were off by 0.39 eV, or 128% of their measured size. Real liners and caps are often amorphous, and ours are crystals.", "clean_interface": {"method": "r²SCAN", "surface_cells_of_wire_and_partner": [16, 13], "angle_between_their_shortest_lattice_vectors_deg": 13.9, "wire_strain_percent": 0, "partner_principal_strains_percent": [-0.4, -0.4], "wire_thickness_A": 13.2, "partner_thickness_A": 9.4, "wire_atoms_in_a_full_layer": 16, "wire_atoms_added_at_the_interface": 0, "wires_outer_layers": [{"atoms": 16, "spacing_from_the_partners_first_layer_A": 2.15}], "pairs_across_the_interface": {"Rh-N": {"shortest_A": 3.32}, "Rh-Ti": {"shortest_A": 2.34, "within_3.62_A": {"pairs_per_nm2": 54.0, "mean_A": 2.91}}}, "work_of_separation_J_m2": 5.56, "work_of_parting_one_layer_within_the_wire_J_m2": 3.4, "found_by": "learned potentials' searches over translations and the number of the wire's atoms, with the lowest forms relaxed in r²SCAN. The orientation and termination were chosen, and the interface was kept sharp."}, "doubts": ["Some of these results are doubtful; see the notes after them."], "in_the_perfect_crystal": [{"defect": "Cu on a site", "searched": {"PET-MAD": {"starts": 5, "forms": 1}, "r²SCAN": {"forms": 1}}, "forms": [{"form": "A", "Cu": {"neighbours_A": {"Rh": [2.68, 2.68, 2.68, 2.68, 2.68, 2.68, 2.68, 2.68, 2.68, 2.68, 2.68, 2.68]}, "next_atom_beyond_those_A": 3.79, "Voronoi_volume_A3": 13.6, "from_the_nearest_Rh_site_A": 0.0, "Bader_charge_e": 0.24}, "over_the_lowest_form_eV": {"r²SCAN": 0.0}}], "lowest_form_over_the_lowest_state_of_Cu_here_eV": {"r²SCAN": 0.0, "PBEsol": 0.0, "RPBE": 0.0}}, {"defect": "Cu in place of Rh, with one Rh vacancy", "searched": {"PET-MAD": {"starts": 20, "forms": 4, "paths": 6}, "r²SCAN": {"forms": 4, "paths": 2}}, "forms": [{"form": "A", "Cu": {"neighbours_A": {"Rh": [2.67, 2.67, 2.68, 2.68, 2.68, 2.68, 2.68, 2.68, 2.69, 2.69, 2.7, 2.7]}, "next_atom_beyond_those_A": 3.79, "Voronoi_volume_A3": 13.6, "from_the_nearest_Rh_site_A": 0.01, "Bader_charge_e": 0.24}, "emptiest_Rh_site_before_it_was_emptied": {"neighbours_A": {"Rh": [2.69, 2.69, 2.69, 2.69, 2.69, 2.69, 2.69, 2.69, 2.69, 2.69, 2.69, 2.69]}, "next_atom_beyond_those_A": 3.8, "Voronoi_volume_A3": 13.7}, "nearest_atom_to_that_site_now_A": 2.64, "Cu_to_that_A": 4.65, "over_the_lowest_form_eV": {"r²SCAN": 0.0}}, {"form": "B", "Cu": {"neighbours_A": {"Rh": [2.67, 2.67, 2.67, 2.68, 2.68, 2.68, 2.68, 2.68, 2.68, 2.68, 2.7, 2.72]}, "next_atom_beyond_those_A": 3.79, "Voronoi_volume_A3": 13.7, "from_the_nearest_Rh_site_A": 0.01, "Bader_charge_e": 0.25}, "emptiest_Rh_site_before_it_was_emptied": {"neighbours_A": {"Rh": [2.69, 2.69, 2.69, 2.69, 2.69, 2.69, 2.69, 2.69, 2.69, 2.69, 2.69, 2.69]}, "next_atom_beyond_those_A": 3.8, "Voronoi_volume_A3": 13.7}, "nearest_atom_to_that_site_now_A": 2.64, "Cu_to_that_A": 5.37, "over_the_lowest_form_eV": {"r²SCAN": 0.02}}, {"form": "C", "Cu": {"neighbours_A": {"Rh": [2.64, 2.64, 2.64, 2.64, 2.67, 2.67, 2.7, 2.7, 2.7, 2.7, 2.73]}, "next_atom_beyond_those_A": 3.72, "Voronoi_volume_A3": 14.6, "from_the_nearest_Rh_site_A": 0.05, "Bader_charge_e": 0.23}, "emptiest_Rh_site_before_it_was_emptied": {"neighbours_A": {"Rh": [2.69, 2.69, 2.69, 2.69, 2.69, 2.69, 2.69, 2.69, 2.69, 2.69, 2.69, 2.69]}, "next_atom_beyond_those_A": 3.8, "Voronoi_volume_A3": 13.7}, "nearest_atom_to_that_site_now_A": 2.64, "Cu_to_that_A": 2.64, "over_the_lowest_form_eV": {"r²SCAN": 0.03}}, {"form": "D", "Cu": {"neighbours_A": {"Rh": [2.67, 2.67, 2.67, 2.67, 2.68, 2.68, 2.68, 2.68, 2.69, 2.69, 2.69, 2.69]}, "next_atom_beyond_those_A": 3.78, "Voronoi_volume_A3": 13.6, "from_the_nearest_Rh_site_A": 0.01, "Bader_charge_e": 0.23}, "emptiest_Rh_site_before_it_was_emptied": {"neighbours_A": {"Rh": [2.69, 2.69, 2.69, 2.69, 2.69, 2.69, 2.69, 2.69, 2.69, 2.69, 2.69, 2.69]}, "next_atom_beyond_those_A": 3.8, "Voronoi_volume_A3": 13.7}, "nearest_atom_to_that_site_now_A": 2.64, "Cu_to_that_A": 3.79, "over_the_lowest_form_eV": {"r²SCAN": 0.09}}], "lowest_form_over_the_lowest_state_of_Cu_here_eV": {"r²SCAN": 1.79, "PBEsol": 2.03, "RPBE": 1.68}, "main_hops": [{"hop": 1, "between_forms": ["C", "C"], "atoms_that_move_A": [["Cu", 2.58]], "Cu_at_the_top": {"neighbours_A": {"Rh": [2.41, 2.41, 2.41, 2.42]}, "next_atom_beyond_those_A": 2.93, "Voronoi_volume_A3": 16.9, "Bader_charge_e": 0.28}, "top_over_its_two_ends_eV": {"r²SCAN": [0.89, 0.89]}, "top_over_the_lowest_form_eV": {"r²SCAN": 0.92}}, {"hop": 2, "between_forms": ["C", "C"], "atoms_that_move_A": [["Rh", 2.62]], "Rh_at_the_top": {"neighbours_A": {"Cu": [2.42], "Rh": [2.43, 2.47, 2.5, 2.83, 2.83, 2.99, 2.99]}, "next_atom_beyond_those_A": 3.45, "Voronoi_volume_A3": 17.1, "Bader_charge_e": 0.04}, "top_over_its_two_ends_eV": {"r²SCAN": [1.63, 1.63]}, "top_over_the_lowest_form_eV": {"r²SCAN": 1.65}}], "lowest_route_in_any_direction": {"hops_in_a_repeat": 4, "repeat_A": 2.69, "highest_hop": 2, "migration_barrier_eV": {"r²SCAN": 1.65, "PBEsol": 1.76, "RPBE": 1.54}}}, {"defect": "Cu as an interstitial, or on a site beside an interstitial Rh atom", "not_calculated": "The learned potential put this defect's forms, and any routes that it found, over 1 eV above another's."}], "at_the_interface": [{"defect": "Cu on a site", "searched": {"PET-MAD": {"starts": 28, "forms": 12}, "r²SCAN": {"forms": 6}}, "forms": [{"form": "A", "Cu": {"height_A": -3.31, "neighbours_A": {"Rh": [2.66, 2.67, 2.67, 2.67, 2.68, 2.69, 2.7, 2.7, 2.7, 2.7, 2.75, 2.77]}, "next_atom_beyond_those_A": 3.78, "Voronoi_volume_A3": 13.9, "from_the_nearest_Rh_site_A": 0.02, "Bader_charge_e": 0.22}, "over_the_lowest_form_eV": {"r²SCAN": 0.0}}, {"form": "B", "Cu": {"height_A": -3.35, "neighbours_A": {"Rh": [2.65, 2.67, 2.67, 2.68, 2.68, 2.68, 2.69, 2.69, 2.7, 2.71, 2.72, 2.74]}, "next_atom_beyond_those_A": 3.72, "Voronoi_volume_A3": 13.8, "from_the_nearest_Rh_site_A": 0.02, "Bader_charge_e": 0.22}, "over_the_lowest_form_eV": {"r²SCAN": 0.03}}, {"form": "C", "Cu": {"height_A": -3.3, "neighbours_A": {"Rh": [2.66, 2.67, 2.67, 2.68, 2.69, 2.69, 2.7, 2.7, 2.71, 2.73, 2.76, 2.77]}, "next_atom_beyond_those_A": 3.72, "Voronoi_volume_A3": 14.0, "from_the_nearest_Rh_site_A": 0.03, "Bader_charge_e": 0.22}, "over_the_lowest_form_eV": {"r²SCAN": 0.04}}], "lowest_form_over_the_lowest_state_of_Cu_here_eV": {"r²SCAN": 0.0, "PBEsol": 0.0, "RPBE": 0.0}}, {"defect": "Cu in place of Rh, with one Rh vacancy", "searched": {"PET-MAD": {"starts": 292, "forms": 293, "paths": 678}, "r²SCAN": {"forms": 28, "paths": 9, "further_tops_looked_at": 15}}, "forms": [{"form": "A", "Cu": {"height_A": -3.32, "neighbours_A": {"Rh": [2.64, 2.65, 2.65, 2.66, 2.68, 2.69, 2.7, 2.71, 2.72, 2.72, 2.75, 2.8]}, "next_atom_beyond_those_A": 3.74, "Voronoi_volume_A3": 13.8, "from_the_nearest_Rh_site_A": 0.08, "Bader_charge_e": 0.22}, "emptiest_Rh_site_before_it_was_emptied": {"height_A": -1.18, "neighbours_A": {"Ti": [2.34], "Rh": [2.65, 2.65, 2.65, 2.66, 2.68, 2.69, 2.7, 2.71, 2.73]}, "next_atom_beyond_those_A": 3.4, "Voronoi_volume_A3": 14.0}, "nearest_atom_to_that_site_now_A": 2.13, "Cu_to_that_A": 4.57, "over_the_lowest_form_eV": {"r²SCAN": 0.0}}, {"form": "B", "Cu": {"height_A": -3.29, "neighbours_A": {"Rh": [2.66, 2.67, 2.68, 2.68, 2.69, 2.69, 2.7, 2.71, 2.72, 2.73, 2.75, 2.77]}, "next_atom_beyond_those_A": 3.73, "Voronoi_volume_A3": 14.0, "from_the_nearest_Rh_site_A": 0.06, "Bader_charge_e": 0.22}, "emptiest_Rh_site_before_it_was_emptied": {"height_A": -1.18, "neighbours_A": {"Ti": [2.34], "Rh": [2.65, 2.65, 2.65, 2.66, 2.68, 2.69, 2.7, 2.71, 2.73]}, "next_atom_beyond_those_A": 3.4, "Voronoi_volume_A3": 14.0}, "nearest_atom_to_that_site_now_A": 2.14, "Cu_to_that_A": 4.58, "over_the_lowest_form_eV": {"r²SCAN": 0.02}}, {"form": "C", "Cu": {"height_A": -3.3, "neighbours_A": {"Rh": [2.66, 2.66, 2.67, 2.68, 2.68, 2.68, 2.69, 2.7, 2.72, 2.76, 2.79]}, "next_atom_beyond_those_A": 3.76, "Voronoi_volume_A3": 15.0, "from_the_nearest_Rh_site_A": 0.03, "Bader_charge_e": 0.21}, "emptiest_Rh_site_before_it_was_emptied": {"height_A": -3.35, "neighbours_A": {"Rh": [2.65, 2.65, 2.66, 2.68, 2.68, 2.68, 2.69, 2.7, 2.71, 2.71, 2.76, 2.79]}, "next_atom_beyond_those_A": 3.76, "Voronoi_volume_A3": 13.9}, "nearest_atom_to_that_site_now_A": 2.45, "Cu_to_that_A": 2.7, "over_the_lowest_form_eV": {"r²SCAN": 0.23}}, {"form": "D", "Cu": {"height_A": -3.35, "neighbours_A": {"Rh": [2.6, 2.61, 2.64, 2.67, 2.69, 2.7, 2.72, 2.73, 2.74, 2.77, 2.78]}, "next_atom_beyond_those_A": 3.71, "Voronoi_volume_A3": 15.0, "from_the_nearest_Rh_site_A": 0.1, "Bader_charge_e": 0.21}, "emptiest_Rh_site_before_it_was_emptied": {"height_A": -3.31, "neighbours_A": {"Rh": [2.66, 2.67, 2.67, 2.68, 2.69, 2.69, 2.69, 2.7, 2.72, 2.73, 2.77, 2.79]}, "next_atom_beyond_those_A": 3.75, "Voronoi_volume_A3": 14.0}, "nearest_atom_to_that_site_now_A": 2.58, "Cu_to_that_A": 2.58, "over_the_lowest_form_eV": {"r²SCAN": 0.33}}, {"form": "E", "Cu": {"height_A": -3.36, "neighbours_A": {"Rh": [2.58, 2.62, 2.65, 2.67, 2.67, 2.67, 2.71, 2.71, 2.72, 2.73, 2.74, 2.78]}, "next_atom_beyond_those_A": 3.74, "Voronoi_volume_A3": 13.7, "from_the_nearest_Rh_site_A": 0.05, "Bader_charge_e": 0.21}, "emptiest_Rh_site_before_it_was_emptied": {"height_A": -1.06, "neighbours_A": {"Ti": [2.47, 2.78], "Rh": [2.62, 2.66, 2.68, 2.71, 2.72, 2.73, 2.74, 2.77, 2.8]}, "next_atom_beyond_those_A": 3.13, "Voronoi_volume_A3": 14.2}, "nearest_atom_to_that_site_now_A": 2.37, "Cu_to_that_A": 3.79, "over_the_lowest_form_eV": {"r²SCAN": 0.65}}, {"form": "F", "Cu": {"height_A": -3.35, "neighbours_A": {"Rh": [2.61, 2.62, 2.64, 2.66, 2.68, 2.69, 2.7, 2.71, 2.72, 2.72, 2.73, 2.82]}, "next_atom_beyond_those_A": 3.73, "Voronoi_volume_A3": 13.8, "from_the_nearest_Rh_site_A": 0.02, "Bader_charge_e": 0.22}, "emptiest_Rh_site_before_it_was_emptied": {"height_A": -1.03, "neighbours_A": {"Rh": [2.66, 2.66, 2.66, 2.74, 2.74, 2.74, 2.77, 2.77, 2.77], "Ti": [2.7, 2.7, 2.7]}, "next_atom_beyond_those_A": 3.32, "Voronoi_volume_A3": 14.1}, "nearest_atom_to_that_site_now_A": 2.6, "Cu_to_that_A": 4.72, "over_the_lowest_form_eV": {"r²SCAN": 0.94}}], "lowest_form_over_the_lowest_state_of_Cu_here_eV": {"r²SCAN": 1.4, "PBEsol": 1.48, "RPBE": 1.32}, "main_hops": [{"hop": 1, "between_forms": ["C", "D"], "atoms_that_move_A": [["Cu", 2.61]], "Cu_at_the_top": {"height_A": -3.29, "neighbours_A": {"Rh": [2.43, 2.45, 2.45, 2.47]}, "next_atom_beyond_those_A": 2.92, "Voronoi_volume_A3": 17.4, "Bader_charge_e": 0.26}, "top_over_its_two_ends_eV": {"r²SCAN": [0.97, 0.87]}, "top_over_the_lowest_form_eV": {"r²SCAN": 1.2}}, {"hop": 2, "between_forms": ["one that isn't listed", "one that isn't listed"], "atoms_that_move_A": [["Rh", 2.7]], "Rh_at_the_top": {"height_A": -0.89, "neighbours_A": {"Ti": [2.41, 2.49], "Rh": [2.49, 2.54], "Cu": [2.6]}, "next_atom_beyond_those_A": 3.06, "Voronoi_volume_A3": 17.2, "Bader_charge_e": -0.69}, "top_over_the_lowest_form_eV": {"r²SCAN": 1.75}}, {"hop": 3, "between_forms": ["one that isn't listed", "F"], "atoms_that_move_A": [["Rh", 2.55]], "Rh_at_the_top": {"height_A": -0.91, "neighbours_A": {"Ti": [2.42, 2.63, 2.78], "Rh": [2.53, 2.6, 2.62, 3.02, 3.04]}, "next_atom_beyond_those_A": 3.34, "Voronoi_volume_A3": 17.3, "Bader_charge_e": -0.7}, "top_over_the_lowest_form_eV": {"r²SCAN": 1.85}}, {"hop": 4, "between_forms": ["one that isn't listed", "D"], "atoms_that_move_A": [["Rh", 2.79]], "Rh_at_the_top": {"height_A": -2.26, "neighbours_A": {"Rh": [2.49, 2.49, 2.5, 2.53, 2.76, 2.84, 2.87, 2.95]}, "next_atom_beyond_those_A": 3.25, "Voronoi_volume_A3": 17.0, "Bader_charge_e": -0.04}, "top_over_the_lowest_form_eV": {"r²SCAN": 1.85}}, {"hop": 5, "between_forms": ["E", "F"], "atoms_that_move_A": [["Rh", 2.55]], "Rh_at_the_top": {"height_A": -0.92, "neighbours_A": {"Ti": [2.42, 2.64, 2.82], "Rh": [2.53, 2.59, 2.62, 3.02, 3.03]}, "next_atom_beyond_those_A": 3.31, "Voronoi_volume_A3": 17.3, "Bader_charge_e": -0.68}, "top_over_its_two_ends_eV": {"r²SCAN": [1.2, 0.91]}, "top_over_the_lowest_form_eV": {"r²SCAN": 1.86}}], "lowest_route_along_[-101]": {"hops_in_a_repeat": 25, "repeat_A": {"[-101]": 5.37, "[1-21]": 9.31}, "highest_hop": 5, "migration_barrier_eV": {"r²SCAN": 1.86, "PBEsol": 2.1, "RPBE": 1.74}}, "lowest_route_along_[1-21]": {"hops_in_a_repeat": 25, "repeat_A": {"[-101]": 5.37, "[1-21]": 9.31}, "highest_hop": 5, "migration_barrier_eV": {"r²SCAN": 1.86, "PBEsol": 2.1, "RPBE": 1.74}}}, {"defect": "Cu as an interstitial, or on a site beside an interstitial Rh atom", "not_calculated": "The learned potential put this defect's forms, and any routes that it found, over 1 eV above another's."}], "result": {"in the perfect crystal": {"carried_in_r²SCAN_by": "Cu in place of Rh, with one Rh vacancy", "activation_energy_eV": {"r²SCAN": 3.44, "PBEsol": 3.78, "RPBE": 3.21}}, "along [-101]": {"carried_in_r²SCAN_by": "Cu in place of Rh, with one Rh vacancy", "activation_energy_eV": {"r²SCAN": 3.25, "PBEsol": 3.58, "RPBE": 3.05}}, "along [1-21]": {"carried_in_r²SCAN_by": "Cu in place of Rh, with one Rh vacancy", "activation_energy_eV": {"r²SCAN": 3.25, "PBEsol": 3.58, "RPBE": 3.05}}, "segregation_energy_eV_negative_if_bound": {"r²SCAN": -0.2, "PBEsol": -0.19, "RPBE": -0.18}, "easiest_top_over_the_lowest_state_in_the_perfect_crystal_eV": {"r²SCAN": 3.06, "PBEsol": 3.39, "RPBE": 2.87}, "easiest_direction_less_the_perfect_crystal_eV": {"r²SCAN": -0.19, "PBEsol": -0.21, "RPBE": -0.16}, "agreement": "The methods agree on the sign. In r²SCAN, PBEsol and RPBE the activation energy is lower along the interface. They span 0.05 eV, or 24% of the largest.", "with_the_segregation_energy_counted": {"about": "That difference plus the segregation energy is the change in the activation energy of the flux of Cu, while it's dilute and in equilibrium with the perfect crystal. A strongly bound one soon fills its sites, and then gains less.", "easiest_direction_less_the_perfect_crystal_eV": {"r²SCAN": -0.38, "PBEsol": -0.39, "RPBE": -0.34}, "agreement": "The methods agree on the sign. In r²SCAN, PBEsol and RPBE that flux has a lower activation energy along the interface. They span 0.05 eV, or 13% of the largest."}, "log10_rates": {"about": "The common logarithm of (kT/h) exp(−E/kT), per second, with that activation energy as E. The prefactor is assumed, and entropies and correlation are left out, so it may be off by a few powers of ten.", "at_100_C": {"easiest direction": {"r²SCAN": -31.0, "PBEsol": -35.5, "RPBE": -28.3, "spread": 7.2}, "perfect crystal": {"r²SCAN": -33.6, "PBEsol": -38.2, "RPBE": -30.5, "spread": 7.7}}, "at_400_C": {"easiest direction": {"r²SCAN": -11.2, "PBEsol": -13.7, "RPBE": -9.7, "spread": 4.0}, "perfect crystal": {"r²SCAN": -12.6, "PBEsol": -15.2, "RPBE": -10.9, "spread": 4.3}}}}, "structures": {"of": "Cu in place of Rh, with one Rh vacancy, at the interface, relaxed in r²SCAN", "cell_A": [[10.7495, 0.0, 0.0], [-5.3747, 9.3093, 0.0], [5.3747, -3.1031, 22.6404]], "interface_at_z_A": 11.32, "symbols": "N N N N N N N N N N N N N Ti Ti Ti Ti Ti Ti Ti Ti Ti Ti Ti Ti Ti Rh Rh Rh Rh Rh Rh Rh Rh Rh Rh Rh Rh Rh Rh Rh Rh Ti Ti Ti Ti Ti Ti Ti Ti Ti Ti Ti Ti Ti N N N N N N N N N N N N N Ti Ti Ti Ti Ti Ti Ti Ti Ti Ti Ti Ti Ti N N N N N N N N N N N N N Ti Ti Ti Ti Ti Ti Ti Ti Ti Ti Ti Ti Ti Rh Rh Rh Rh Rh Rh Rh Rh Rh Rh Rh Rh Rh Rh Rh Rh Rh Rh Rh Rh Rh Rh Rh Rh Rh Rh Rh Rh Rh Rh Rh Rh Rh Rh Rh Rh Rh Rh Rh Rh Rh Rh Rh Rh Rh Rh Rh Rh Rh Rh Rh Rh Rh Rh Rh Rh Rh Rh Rh Rh Rh Rh Rh Rh Rh Rh Rh Rh Rh Rh Rh Rh Rh Rh Rh Rh Rh Rh Cu", "lowest_form_A": [[9.93, 3.37, 18.46], [12.0, 1.18, 18.49], [2.04, 4.05, 18.47], [14.06, -0.97, 18.46], [4.16, 1.89, 18.52], [4.92, 4.77, 18.52], [-0.01, 6.21, 18.44], [6.21, -0.24, 18.47], [7.03, 2.67, 18.52], [7.85, 5.52, 18.47], [8.24, -2.38, 18.46], [9.1, 0.5, 18.49], [11.13, -1.67, 18.49], [8.7, 2.19, 19.66], [10.74, 0.0, 19.64], [11.54, 2.84, 19.67], [12.8, -2.11, 19.67], [2.91, 0.68, 19.66], [3.64, 3.53, 19.66], [9.51, 5.06, 19.66], [4.99, -1.45, 19.66], [5.87, 1.4, 19.66], [6.59, 4.39, 19.66], [1.61, 5.72, 19.66], [7.88, -0.72, 19.67], [4.5, 6.45, 19.66], [-0.01, 6.21, 21.76], [3.95, -0.75, 21.79], [2.63, 1.65, 21.8], [1.39, 3.95, 21.79], [2.73, 6.26, 21.79], [6.63, -0.76, 21.79], [5.28, 1.58, 21.92], [4.09, 3.95, 21.92], [5.47, 6.21, 21.8], [9.43, -0.79, 21.76], [8.0, 1.46, 21.8], [6.73, 3.8, 21.92], [8.09, 6.13, 21.79], [12.08, -0.73, 21.76], [10.71, 1.54, 21.76], [9.42, 3.81, 21.79], [7.45, 7.1, 12.38], [9.55, 4.94, 12.39], [4.93, -1.42, 12.2], [0.87, 2.86, 12.39], [1.76, 5.78, 12.37], [7.86, -0.67, 12.4], [2.87, 0.7, 12.37], [3.76, 3.59, 12.39], [4.6, 6.46, 12.38], [10.76, -0.0, 12.41], [5.76, 1.44, 12.39], [6.62, 4.25, 12.4], [8.71, 2.12, 12.39], [-1.62, 6.67, 13.5], [0.47, 4.55, 13.54], [1.23, 7.42, 13.5], [2.51, 2.38, 13.58], [3.34, 5.26, 13.59], [9.51, -1.18, 13.57], [4.54, 0.21, 13.53], [5.38, 3.1, 13.61], [6.21, 5.94, 13.59], [12.41, -0.52, 13.55], [7.44, 0.98, 13.58], [8.28, 3.8, 13.58], [10.37, 1.68, 13.57], [7.86, 5.48, 14.76], [9.94, 3.34, 14.78], [0.02, 6.22, 14.71], [12.01, 1.18, 14.79], [2.09, 4.06, 14.77], [2.9, 6.93, 14.76], [3.32, -0.98, 14.73], [4.15, 1.9, 14.77], [4.96, 4.77, 14.78], [11.16, -1.68, 14.78], [6.2, -0.24, 14.74], [7.04, 2.63, 14.78], [9.1, 0.49, 14.79], [9.52, 5.02, 16.01], [11.59, 2.86, 16.02], [1.65, 5.73, 16.0], [2.9, 0.7, 16.02], [3.73, 3.57, 16.04], [4.54, 6.45, 16.03], [4.96, -1.43, 15.99], [5.79, 1.43, 16.03], [6.62, 4.3, 16.04], [12.82, -2.15, 16.01], [7.85, -0.71, 16.02], [8.69, 2.16, 16.03], [10.75, -0.0, 16.03], [8.27, 3.83, 17.28], [10.35, 1.68, 17.26], [0.42, 4.54, 17.27], [12.4, -0.49, 17.26], [2.48, 2.37, 17.28], [3.3, 5.25, 17.28], [9.09, 6.68, 17.26], [4.55, 0.23, 17.27], [5.37, 3.1, 17.31], [6.19, 5.98, 17.28], [6.61, -1.9, 17.26], [7.45, 0.97, 17.28], [9.5, -1.18, 17.26], [-4.06, 8.58, 1.44], [-0.06, 1.56, 1.44], [-1.41, 3.89, 1.45], [-2.71, 6.26, 1.45], [-1.36, 8.58, 1.45], [2.64, 1.57, 1.42], [1.27, 3.87, 1.45], [-0.03, 6.22, 1.49], [1.35, 8.52, 1.44], [5.36, 1.56, 1.41], [3.99, 3.88, 1.41], [2.68, 6.19, 1.45], [4.02, 8.54, 1.44], [8.04, 1.55, 1.42], [6.68, 3.91, 1.41], [5.36, 6.23, 1.42], [-2.73, 7.8, 3.63], [1.3, 0.8, 3.64], [-0.06, 3.12, 3.65], [-1.4, 5.45, 3.64], [-0.04, 7.78, 3.64], [3.99, 0.81, 3.62], [2.64, 3.12, 3.62], [1.3, 5.44, 3.64], [2.65, 7.76, 3.63], [6.68, 0.79, 3.62], [5.33, 3.12, 3.61], [4.0, 5.44, 3.62], [5.34, 7.78, 3.62], [9.35, 0.79, 3.64], [8.01, 3.12, 3.62], [6.68, 5.45, 3.62], [-1.4, 7.02, 5.81], [2.63, 0.03, 5.82], [1.28, 2.35, 5.83], [-0.06, 4.68, 5.83], [1.29, 7.0, 5.82], [5.33, 0.02, 5.82], [3.98, 2.35, 5.82], [2.62, 4.66, 5.82], [3.97, 7.0, 5.82], [8.01, 0.02, 5.83], [6.67, 2.36, 5.82], [5.31, 4.68, 5.81], [6.65, 7.02, 5.81], [10.69, 0.03, 5.82], [9.35, 2.36, 5.83], [8.0, 4.69, 5.81], [-0.08, 6.27, 8.0], [4.0, -0.74, 8.02], [2.65, 1.57, 8.02], [2.59, 6.19, 7.99], [6.65, -0.77, 8.04], [5.33, 1.58, 8.02], [3.97, 3.88, 8.0], [5.28, 6.22, 8.01], [9.33, -0.77, 8.02], [7.99, 1.59, 8.02], [6.63, 3.92, 8.01], [7.97, 6.28, 7.99], [12.02, -0.72, 8.01], [10.66, 1.58, 8.02], [9.29, 3.94, 8.01], [1.16, 5.4, 10.14], [4.04, 0.78, 10.25], [2.54, 3.11, 10.26], [3.87, 5.4, 10.27], [2.59, 7.69, 10.25], [6.69, 0.75, 10.25], [5.3, 3.13, 10.3], [6.6, 5.54, 10.27], [5.3, 7.81, 10.3], [9.31, 0.76, 10.31], [7.95, 3.2, 10.29], [-1.46, 5.61, 10.18], [-2.73, 7.9, 10.22], [1.23, 0.84, 10.3], [-0.2, 3.13, 10.28], [1.25, 3.87, 8.0]], "top_of_the_easiest_route_A": [[9.93, 3.37, 18.46], [12.0, 1.18, 18.49], [2.04, 4.05, 18.47], [14.06, -0.97, 18.46], [4.16, 1.89, 18.52], [4.92, 4.77, 18.52], [-0.01, 6.21, 18.44], [6.21, -0.24, 18.47], [7.03, 2.67, 18.52], [7.85, 5.52, 18.47], [8.24, -2.38, 18.46], [9.1, 0.5, 18.49], [11.13, -1.67, 18.49], [8.7, 2.19, 19.66], [10.74, 0.0, 19.64], [11.54, 2.84, 19.67], [12.8, -2.11, 19.67], [2.91, 0.68, 19.66], [3.64, 3.53, 19.66], [9.51, 5.06, 19.66], [4.99, -1.45, 19.66], [5.87, 1.4, 19.66], [6.59, 4.39, 19.66], [1.61, 5.72, 19.66], [7.88, -0.72, 19.67], [4.5, 6.45, 19.66], [-0.01, 6.21, 21.76], [3.95, -0.75, 21.79], [2.63, 1.65, 21.8], [1.39, 3.95, 21.79], [2.73, 6.26, 21.79], [6.63, -0.76, 21.79], [5.28, 1.58, 21.92], [4.09, 3.95, 21.92], [5.47, 6.21, 21.8], [9.43, -0.79, 21.76], [8.0, 1.46, 21.8], [6.73, 3.8, 21.92], [8.09, 6.13, 21.79], [12.08, -0.73, 21.76], [10.71, 1.54, 21.76], [9.42, 3.81, 21.79], [7.4, 7.14, 12.42], [9.45, 4.93, 12.4], [4.85, -1.42, 12.39], [0.83, 2.85, 12.39], [1.62, 5.79, 12.36], [7.78, -0.7, 12.31], [2.84, 0.72, 12.4], [3.72, 3.57, 12.39], [4.53, 6.42, 12.26], [10.71, -0.02, 12.42], [5.74, 1.44, 12.37], [6.59, 4.28, 12.4], [8.64, 2.1, 12.37], [-1.69, 6.64, 13.56], [0.4, 4.53, 13.53], [1.19, 7.42, 13.54], [2.47, 2.37, 13.59], [3.28, 5.26, 13.5], [9.47, -1.21, 13.53], [4.51, 0.24, 13.58], [5.35, 3.09, 13.57], [6.16, 5.94, 13.57], [12.37, -0.5, 13.58], [7.41, 0.96, 13.58], [8.24, 3.78, 13.6], [10.32, 1.67, 13.56], [7.82, 5.48, 14.79], [9.91, 3.33, 14.77], [-0.03, 6.2, 14.75], [11.98, 1.18, 14.8], [2.04, 4.06, 14.76], [2.88, 6.92, 14.74], [3.28, -0.97, 14.79], [4.12, 1.9, 14.78], [4.93, 4.77, 14.76], [11.12, -1.69, 14.78], [6.18, -0.24, 14.76], [7.0, 2.62, 14.78], [9.06, 0.48, 14.78], [9.49, 5.01, 16.02], [11.57, 2.86, 16.02], [1.64, 5.73, 16.0], [2.88, 0.71, 16.03], [3.7, 3.58, 16.03], [4.51, 6.44, 16.02], [4.94, -1.44, 16.01], [5.77, 1.43, 16.04], [6.59, 4.29, 16.04], [12.79, -2.16, 16.02], [7.84, -0.71, 16.01], [8.67, 2.15, 16.03], [10.73, -0.01, 16.02], [8.26, 3.83, 17.28], [10.33, 1.68, 17.26], [0.41, 4.54, 17.27], [12.39, -0.49, 17.26], [2.47, 2.38, 17.28], [3.28, 5.25, 17.27], [9.08, 6.68, 17.27], [4.54, 0.23, 17.28], [5.36, 3.11, 17.31], [6.17, 5.97, 17.28], [6.6, -1.9, 17.26], [7.44, 0.97, 17.28], [9.48, -1.19, 17.26], [-4.01, 8.58, 1.43], [-0.0, 1.56, 1.43], [-1.37, 3.89, 1.45], [-2.67, 6.27, 1.45], [-1.31, 8.59, 1.45], [2.69, 1.58, 1.42], [1.32, 3.88, 1.45], [0.02, 6.23, 1.49], [1.4, 8.53, 1.45], [5.41, 1.57, 1.41], [4.04, 3.88, 1.41], [2.73, 6.2, 1.45], [4.07, 8.54, 1.43], [8.09, 1.55, 1.42], [6.73, 3.91, 1.41], [5.4, 6.24, 1.42], [-2.65, 7.8, 3.63], [1.38, 0.81, 3.62], [0.02, 3.13, 3.63], [-1.33, 5.46, 3.64], [0.05, 7.8, 3.64], [4.07, 0.82, 3.63], [2.71, 3.13, 3.61], [1.38, 5.45, 3.63], [2.74, 7.78, 3.63], [6.76, 0.81, 3.62], [5.4, 3.14, 3.62], [4.07, 5.45, 3.62], [5.42, 7.79, 3.62], [9.44, 0.8, 3.63], [8.08, 3.13, 3.63], [6.75, 5.47, 3.62], [-1.29, 7.04, 5.8], [2.74, 0.04, 5.82], [1.38, 2.35, 5.81], [0.04, 4.69, 5.8], [1.41, 7.02, 5.79], [5.44, 0.06, 5.82], [4.07, 2.37, 5.82], [2.72, 4.68, 5.8], [4.09, 7.01, 5.82], [8.13, 0.05, 5.82], [6.76, 2.39, 5.82], [5.4, 4.7, 5.82], [6.76, 7.02, 5.84], [10.8, 0.04, 5.83], [9.45, 2.38, 5.83], [8.09, 4.71, 5.82], [0.09, 6.28, 7.94], [4.16, -0.69, 8.02], [2.76, 1.58, 8.01], [2.73, 6.24, 7.95], [6.82, -0.69, 7.98], [5.45, 1.63, 8.02], [4.03, 3.89, 7.99], [5.41, 6.22, 8.1], [9.47, -0.78, 8.04], [8.11, 1.64, 8.03], [6.72, 3.95, 8.03], [8.15, 6.29, 7.99], [12.18, -0.71, 8.02], [10.76, 1.58, 8.03], [9.4, 3.96, 8.0], [1.43, 5.32, 10.06], [0.34, 7.76, 10.21], [4.22, 0.95, 10.3], [2.57, 3.08, 10.18], [3.06, 7.39, 10.34], [6.87, 0.85, 10.26], [4.87, 4.33, 10.4], [7.0, 5.69, 10.3], [5.6, 7.84, 10.3], [9.44, 0.7, 10.31], [8.0, 3.25, 10.27], [-1.17, 5.61, 10.17], [-2.45, 7.99, 10.32], [1.37, 0.84, 10.33], [-0.13, 3.12, 10.29], [1.34, 3.86, 7.94]]}, "notes_on_the_results": {"doubts": ["For Cu in place of Rh, with one Rh vacancy, at the interface: the host can rebuild around it into a structure that is 0.72 eV lower in r²SCAN, at the relaxations' settings. That was set aside, so its forms here are only metastable, and a route through rebuilt ones might have a lower top."]}, "run_times": ["search for forms and paths on the learned potential PET-MAD, 17 runs (107 to 187 atoms): 2 to 1,201 s each on 8 vCPUs (AMD EPYC, Intel Xeon).", "search for forms and paths on the learned potential PET-MAD, 2 runs (186 to 188 atoms): 8,094 to 11,178 s each on 16 vCPUs (AMD EPYC).", "r²SCAN relaxations of forms, paths and saddles in the DFT code, 51 runs (186 to 187 atoms): 234 to 3,189 s each on 16 vCPUs (AMD EPYC, Intel Xeon).", "r²SCAN single point, with a search for lower electronic states, in the DFT code, 16 runs (108 to 187 atoms): 38 to 108 s each on one H100.", "PBEsol stresses of the perfect crystal, for its lattice, in the DFT code (1 atoms): 6 s on 16 vCPUs (AMD EPYC).", "PBEsol single point, with a search for lower electronic states, in the DFT code, 10 runs (107 to 187 atoms): 23 to 69 s each on one H100.", "RPBE stresses of the perfect crystal, for its lattice, in the DFT code (1 atoms): 5 s on 16 vCPUs (AMD EPYC).", "RPBE single point, with a search for lower electronic states, in the DFT code, 11 runs (107 to 187 atoms): 24 to 75 s each on one H100.", "r²SCAN single point, with a search for lower electronic states, in the DFT code (187 atoms): 116 s on one H200.", "PBEsol single point, with a search for lower electronic states, in the DFT code, 2 runs (108 to 187 atoms): 21 to 75 s each on one H200.", "r²SCAN relaxations of forms, paths and saddles in the DFT code, 6 runs (107 to 108 atoms): 227 to 617 s each on 8 vCPUs (AMD EPYC, Intel Xeon).", "r²SCAN single point, with a search for lower electronic states, in the DFT code, 6 runs (107 atoms): 373 to 785 s each on 16 vCPUs (AMD EPYC, Intel Xeon).", "RPBE single point, with a search for lower electronic states, in the DFT code (108 atoms): 22 s on one H200."]}